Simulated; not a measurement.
{"series": "Reactions with TiCl4 in the gas: exchange of ligands, by its Ti–Cl, at a precursor's F", "what_changes": "the precursor, which may be a fragment of one or the product of its earlier exchanges, and may never have been made", "about": "These values are gathered from the members' own records, and the series may have further members that aren't given here. A pair of members is compared in the methods that have both. The methods disagree on it if two put it in opposite orders, each by more than any stated margin, and it's otherwise too close to tell if one is within that margin. Signs are counted likewise. A percentage is null where the mean size is within the margin. Agreement between methods doesn't show that they're right.", "quantities": [{"quantity": "the reaction's enthalpy at 298 K, in kJ/mol", "methods_and_checks": ["Single points in def2-TZVPD in PySCF, on ωB97X-D3(BJ) structures (or in a few cases ωB97X-V's) that the learned potential OrbMol-v2 proposed, with harmonic thermal terms. Each is one reaction of free molecules in the gas, which was listed by rule, and the pair may react faster in another way. Against measurements on small molecules, ωB97M-V missed three of our five marks. Its reaction enthalpies are off by 7 kJ/mol on average (8%) in 27 cases with no transition metal, which passed, and by 20 (24%) in 14 with one, which missed. Its 16 rates of abstraction are off threefold on average, which passed. Its 12 other rates are off twentyfold, and their changes between like cases by 106%, which missed. The worst are its only two of transition metals: Ti(NMe2)4 with NH3 is ten million times too slow, for no known reason, and Fe(CO)4 with H2, which changes spin, 20,000 times too fast. Its 20 activation energies are off by 7 kJ/mol (42%), which missed. In that order CCSD(T), which lacks that Ti case, is off by 6%, 16%, elevenfold, eightfold and 21%. Four more cases have no calculated rate. Nearly all the rates are of silanes and germanes, and none is of Mo, W, Ru, Rh or Ir, nor of an exchange between centres, a silylation, an addition to an oxo or a transfer of O."], "members": [{"member": "AlF3 + TiCl4 → AlClF2 + TiCl3F", "ωB97M-V": -5.2, "PW6B95-D3(BJ)": 2.0, "PBE0-D3(BJ)": -1.6, "r²SCAN-D4": -3.1}, {"member": "GaF3 + TiCl4 → GaClF2 + TiCl3F", "ωB97M-V": -62.2, "PW6B95-D3(BJ)": -55.8, "PBE0-D3(BJ)": -58.0, "r²SCAN-D4": -59.2}, {"member": "HfF4 + TiCl4 → HfClF3 + TiCl3F", "ωB97M-V": -5.6, "PW6B95-D3(BJ)": -0.3, "PBE0-D3(BJ)": -2.1, "r²SCAN-D4": -3.5}, {"member": "InF3 + TiCl4 → InClF2 + TiCl3F", "note": "Its own record has doubts.", "ωB97M-V": -88.3, "PW6B95-D3(BJ)": -83.2, "PBE0-D3(BJ)": -84.8, "r²SCAN-D4": -84.5}, {"member": "IrF6 + TiCl4 → IrClF5 + TiCl3F (IrF6 as a quartet) (IrClF5 as a quartet)", "note": "Its own record has doubts.", "ωB97M-V": -57.1, "PW6B95-D3(BJ)": -61.1, "PBE0-D3(BJ)": -59.5, "r²SCAN-D4": -58.6}, {"member": "MoF5 + TiCl4 → MoClF4 + TiCl3F", "ωB97M-V": -27.6, "PW6B95-D3(BJ)": -27.5, "PBE0-D3(BJ)": -27.7, "r²SCAN-D4": -28.1}, {"member": "MoF6 + TiCl4 → MoClF5 + TiCl3F", "ωB97M-V": 7.0, "PW6B95-D3(BJ)": 2.6, "PBE0-D3(BJ)": 3.2, "r²SCAN-D4": 3.1}, {"member": "MoO2F2 + TiCl4 → MoO2ClF + TiCl3F", "note": "Its own record has doubts.", "ωB97M-V": -25.1, "PW6B95-D3(BJ)": -23.4, "PBE0-D3(BJ)": -24.4, "r²SCAN-D4": -23.5}, {"member": "MoOF4 + TiCl4 → MoOClF3 + TiCl3F", "note": "Its own record has doubts.", "ωB97M-V": -5.5, "PW6B95-D3(BJ)": -6.0, "PBE0-D3(BJ)": -6.2, "r²SCAN-D4": -5.1}, {"member": "NbF5 + TiCl4 → NbClF4 + TiCl3F", "note": "Its own record has doubts.", "ωB97M-V": 3.8, "PW6B95-D3(BJ)": 4.6, "PBE0-D3(BJ)": 4.2, "r²SCAN-D4": 3.1}, {"member": "PtF6 + TiCl4 → PtClF5 + TiCl3F (PtF6 as a triplet) (PtClF5 as a triplet)", "note": "Its own record has doubts.", "ωB97M-V": -106.5, "PW6B95-D3(BJ)": -105.5, "PBE0-D3(BJ)": -102.0, "r²SCAN-D4": -96.7}, {"member": "ReF6 + TiCl4 → ReClF5 + TiCl3F", "note": "Its own record has doubts.", "ωB97M-V": -15.5, "PW6B95-D3(BJ)": -17.3, "PBE0-D3(BJ)": -17.5, "r²SCAN-D4": -17.9}, {"member": "RhF6 + TiCl4 → RhClF5 + TiCl3F (RhF6 as a quartet) (RhClF5 as a quartet)", "note": "Its own record has doubts.", "ωB97M-V": -80.3, "PW6B95-D3(BJ)": -68.2, "PBE0-D3(BJ)": -59.2, "r²SCAN-D4": -54.4}, {"member": "RuF5 + TiCl4 → RuClF4 + TiCl3F (RuF5 as a quartet) (RuClF4 as a quartet)", "note": "Its own record has doubts.", "ωB97M-V": -87.1, "PW6B95-D3(BJ)": -87.6, "PBE0-D3(BJ)": -85.8, "r²SCAN-D4": -82.8}, {"member": "RuOF4 + TiCl4 → RuOClF3 + TiCl3F", "ωB97M-V": -64.3, "PW6B95-D3(BJ)": -64.0, "PBE0-D3(BJ)": -63.5, "r²SCAN-D4": -60.2}, {"member": "SiF4 + TiCl4 → SiClF3 + TiCl3F", "ωB97M-V": 26.0, "PW6B95-D3(BJ)": 33.6, "PBE0-D3(BJ)": 29.4, "r²SCAN-D4": 29.6}, {"member": "TaF5 + TiCl4 → TaClF4 + TiCl3F", "ωB97M-V": 4.7, "PW6B95-D3(BJ)": 7.1, "PBE0-D3(BJ)": 6.1, "r²SCAN-D4": 5.6}, {"member": "TiF4 + TiCl4 → TiClF3 + TiCl3F", "ωB97M-V": 2.2, "PW6B95-D3(BJ)": 4.6, "PBE0-D3(BJ)": 4.3, "r²SCAN-D4": 1.4}, {"member": "WF6 + TiCl4 → WClF5 + TiCl3F", "ωB97M-V": 15.0, "PW6B95-D3(BJ)": 13.5, "PBE0-D3(BJ)": 12.9, "r²SCAN-D4": 12.8}, {"member": "WOF4 + TiCl4 → WOClF3 + TiCl3F", "ωB97M-V": 0.1, "PW6B95-D3(BJ)": 1.4, "PBE0-D3(BJ)": 0.2, "r²SCAN-D4": 1.1}, {"member": "ZrF4 + TiCl4 → ZrClF3 + TiCl3F", "ωB97M-V": -3.6, "PW6B95-D3(BJ)": 0.6, "PBE0-D3(BJ)": -1.0, "r²SCAN-D4": -2.8}], "agreement": {"margin": 4.0, "all methods": {"on_each_member's_sign": {"agree": 14, "disagree": 0, "too_close_to_tell": 7}, "on_each_pair's_order": {"agree": 177, "disagree": 4, "too_close_to_tell": 29}}, "PW6B95-D3(BJ) against ωB97M-V": {"on_each_member's_sign": {"agree": 14, "disagree": 0, "too_close_to_tell": 7}, "on_each_pair's_order": {"agree": 180, "disagree": 1, "too_close_to_tell": 29}, "mean_difference": 2.15, "mean_absolute_difference_as_percent_of_the_mean_size": 10.2, "mean_absolute_difference_in_changes_between_members_as_percent_of_their_mean_size": 10.4}, "PBE0-D3(BJ) against ωB97M-V": {"on_each_member's_sign": {"agree": 14, "disagree": 0, "too_close_to_tell": 7}, "on_each_pair's_order": {"agree": 184, "disagree": 1, "too_close_to_tell": 25}, "mean_difference": 2.0, "mean_absolute_difference_as_percent_of_the_mean_size": 9.3, "mean_absolute_difference_in_changes_between_members_as_percent_of_their_mean_size": 10.0}, "r²SCAN-D4 against ωB97M-V": {"on_each_member's_sign": {"agree": 14, "disagree": 0, "too_close_to_tell": 7}, "on_each_pair's_order": {"agree": 186, "disagree": 3, "too_close_to_tell": 21}, "mean_difference": 2.45, "mean_absolute_difference_as_percent_of_the_mean_size": 10.9, "mean_absolute_difference_in_changes_between_members_as_percent_of_their_mean_size": 12.2}}}, {"quantity": "the enthalpy of the fastest path's highest saddle over the free reactants at 298 K, in kJ/mol", "methods_and_checks": ["Single points in def2-TZVPD in PySCF, on ωB97X-D3(BJ) structures (or in a few cases ωB97X-V's) that the learned potential OrbMol-v2 proposed, with harmonic thermal terms. Each is one reaction of free molecules in the gas, which was listed by rule, and the pair may react faster in another way. Against measurements on small molecules, ωB97M-V missed three of our five marks. Its reaction enthalpies are off by 7 kJ/mol on average (8%) in 27 cases with no transition metal, which passed, and by 20 (24%) in 14 with one, which missed. Its 16 rates of abstraction are off threefold on average, which passed. Its 12 other rates are off twentyfold, and their changes between like cases by 106%, which missed. The worst are its only two of transition metals: Ti(NMe2)4 with NH3 is ten million times too slow, for no known reason, and Fe(CO)4 with H2, which changes spin, 20,000 times too fast. Its 20 activation energies are off by 7 kJ/mol (42%), which missed. In that order CCSD(T), which lacks that Ti case, is off by 6%, 16%, elevenfold, eightfold and 21%. Four more cases have no calculated rate. Nearly all the rates are of silanes and germanes, and none is of Mo, W, Ru, Rh or Ir, nor of an exchange between centres, a silylation, an addition to an oxo or a transfer of O."], "members": [{"member": "IrF6 + TiCl4 → IrClF5 + TiCl3F (IrF6 as a quartet) (IrClF5 as a quartet)", "note": "Its own record has doubts.", "ωB97M-V": 66.7, "PW6B95-D3(BJ)": 70.8, "PBE0-D3(BJ)": 98.4, "r²SCAN-D4": 129.1}, {"member": "MoF6 + TiCl4 → MoClF5 + TiCl3F", "ωB97M-V": 41.8, "PW6B95-D3(BJ)": 35.8, "PBE0-D3(BJ)": 48.0, "r²SCAN-D4": 41.1}, {"member": "MoOF4 + TiCl4 → MoOClF3 + TiCl3F", "note": "Its own record has doubts.", "ωB97M-V": 19.7, "PW6B95-D3(BJ)": 17.0, "PBE0-D3(BJ)": 23.7, "r²SCAN-D4": 20.2}, {"member": "PtF6 + TiCl4 → PtClF5 + TiCl3F (PtF6 as a triplet) (PtClF5 as a triplet)", "note": "Its own record has doubts.", "ωB97M-V": -64.4, "PW6B95-D3(BJ)": -57.7, "PBE0-D3(BJ)": -30.3, "r²SCAN-D4": 0.3}, {"member": "ReF6 + TiCl4 → ReClF5 + TiCl3F", "note": "Its own record has doubts.", "ωB97M-V": 55.3, "PW6B95-D3(BJ)": 50.9, "PBE0-D3(BJ)": 60.2, "r²SCAN-D4": 51.8}, {"member": "RhF6 + TiCl4 → RhClF5 + TiCl3F (RhF6 as a quartet) (RhClF5 as a quartet)", "note": "Its own record has doubts.", "ωB97M-V": -81.3, "PW6B95-D3(BJ)": -69.1, "PBE0-D3(BJ)": -42.6, "r²SCAN-D4": 11.1}, {"member": "RuOF4 + TiCl4 → RuOClF3 + TiCl3F", "ωB97M-V": 10.3, "PW6B95-D3(BJ)": 7.4, "PBE0-D3(BJ)": 15.6, "r²SCAN-D4": 1.1}, {"member": "SiF4 + TiCl4 → SiClF3 + TiCl3F", "ωB97M-V": 87.9, "PW6B95-D3(BJ)": 85.9, "PBE0-D3(BJ)": 89.9, "r²SCAN-D4": 85.3}, {"member": "WF6 + TiCl4 → WClF5 + TiCl3F", "ωB97M-V": 58.1, "PW6B95-D3(BJ)": 51.3, "PBE0-D3(BJ)": 63.8, "r²SCAN-D4": 56.1}], "agreement": {"margin": 4.0, "all methods": {"on_each_member's_sign": {"agree": 6, "disagree": 1, "too_close_to_tell": 2}, "on_each_pair's_order": {"agree": 31, "disagree": 3, "too_close_to_tell": 2}}, "PW6B95-D3(BJ) against ωB97M-V": {"on_each_member's_sign": {"agree": 9, "disagree": 0}, "on_each_pair's_order": {"agree": 35, "disagree": 0, "too_close_to_tell": 1}, "mean_difference": -0.2, "mean_absolute_difference_as_percent_of_the_mean_size": 9.8, "mean_absolute_difference_in_changes_between_members_as_percent_of_their_mean_size": 11.0}, "PBE0-D3(BJ) against ωB97M-V": {"on_each_member's_sign": {"agree": 9, "disagree": 0}, "on_each_pair's_order": {"agree": 34, "disagree": 1, "too_close_to_tell": 1}, "mean_difference": 14.7, "mean_absolute_difference_as_percent_of_the_mean_size": 27.3, "mean_absolute_difference_in_changes_between_members_as_percent_of_their_mean_size": 24.3}, "r²SCAN-D4 against ωB97M-V": {"on_each_member's_sign": {"agree": 6, "disagree": 1, "too_close_to_tell": 2}, "on_each_pair's_order": {"agree": 31, "disagree": 3, "too_close_to_tell": 2}, "mean_difference": 22.4, "mean_absolute_difference_as_percent_of_the_mean_size": 49.0, "mean_absolute_difference_in_changes_between_members_as_percent_of_their_mean_size": 61.9}}}]}